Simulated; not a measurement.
{"reaction": "RuO4 + HI → RuO3(OH)I", "what": "Addition in the gas: the H–I bond of HI adds across Ru=O, with I going to Ru.", "about": "One reaction of two uncharged molecules in the gas. The first is a precursor for atomic layer or chemical vapour deposition, a fragment of one or the product of its earlier exchanges, and the other a co-reactant, etchant, by-product or radical that it may meet. Such reactions run where doses overlap, and are only analogues of those on a surface. The reaction was listed by rule, so the same pair may react faster in another way, and its molecules may never have been made. Each is taken as a monomer, though some, such as BH3 and many of Al's, dimerise. Formulas show which atoms are joined, and no multiple bonds.", "method": {"program": "PySCF 2.15.1, in Gaussian basis sets with density fitting. Elements beyond Kr have scalar-relativistic core potentials, and lighter ones no relativity.", "search": "The learned potential OrbMol-v2 searched each molecule's shapes, conformers and spins. It sought the path from random guesses with the bonds half made, and by drawing the free molecules together, and followed each saddle down on both sides. Isomers of one complex are taken to interconvert freely.", "structures": "The lowest few forms of each molecule and the lowest path's saddles were relaxed in ωB97X-D3(BJ), in def2-TZVP with def2-SVP on C and H. So were that path's intermediates, and the reactants' complex and the deepest one where the potential binds them by over 34 kJ/mol, in one whole spin. That functional also gave the harmonic vibrations (by finite differences), the dipoles, the Mayer bond orders and the Hirshfeld charges, whose free atoms are spherical, spin-restricted Hartree–Fock ones.", "energies": "Single points on those structures in def2-TZVPD, with no counterpoise correction. ωB97M-V is the main method, and each molecule has the spin that is lowest in it. Open shells are unrestricted, and so is a singlet saddle, pair's complex or molecule with a partly filled d shell, where ωB97X-D3(BJ) finds that lower. Those states were tested for stability only in that functional, from which the others start. The d⁰ molecules of Cr, Ru and Os were tested too, unless a doubt says otherwise, but are taken as open shells only where all four functionals prefer that by 8 kJ/mol or more, since exact exchange favours it. Other singlet molecules are restricted and untested. r²SCAN has no exact exchange, and usually puts barriers too low. Spin–orbit coupling is left out, but for the levels of free O, OH and halogen atoms, which are from separate first-order PBE0 runs in our DFT code.", "thermal_terms": "Ideal gases at 1 bar, of rigid rotors with unscaled harmonic vibrations, each in one conformer. The entropy of modes under about 100 cm⁻¹ is damped by Grimme's formula. All the methods share these terms."}, "known_errors": ["Against measurements on small molecules, ωB97M-V missed three of our five marks. Its reaction enthalpies are off by 7 kJ/mol on average (8%) in 27 cases with no transition metal, which passed, and by 20 (24%) in 14 with one, which missed. Its 16 rates of abstraction are off threefold on average, which passed. Its 12 other rates are off twentyfold, and their changes between like cases by 106%, which missed. The worst are its only two of transition metals: Ti(NMe2)4 with NH3 is ten million times too slow, for no known reason, and Fe(CO)4 with H2, which changes spin, 20,000 times too fast. Its 20 activation energies are off by 7 kJ/mol (42%), which missed. In that order CCSD(T), which lacks that Ti case, is off by 6%, 16%, elevenfold, eightfold and 21%. Four more cases have no calculated rate. Nearly all the rates are of silanes and germanes, and none is of Mo, W, Ru, Rh or Ir, nor of an exchange between centres, a silylation, an addition to an oxo or a transfer of O.", "In 47 random cases with a rate, most of them small, a separate search from other random starts gave one over ten times higher in 1 (2%), by 300,000 times, and over ten times lower in 2.", "DFT refines only the potential's lowest saddle for a stage, unless that fails. "], "molecules": {"RuO4": {"spin": "singlet", "charges_e": ["Ru +1.07"], "dipole_D": 0.0, "symmetry_number": 12}, "HI": {"spin": "singlet", "reacting_bonds": ["H–I 1.61 Å, order 0.99"], "dipole_D": 0.51, "symmetry_number": 1}, "RuO3(OH)I": {"spin": "singlet", "reacting_bonds": ["Ru–I 2.64 Å, order 1.03", "H–O 0.97 Å, order 0.94"], "charges_e": ["Ru +0.91"], "dipole_D": 1.04, "symmetry_number": 1}}, "the_parted_bond_in_the_product": "H–I 4.66 Å, order 0.00", "reaction_enthalpy_at_298_K_kJ_mol": {"ωB97M-V": 68.4, "PW6B95-D3(BJ)": 53.1, "PBE0-D3(BJ)": 55.7, "r²SCAN-D4": 55.8, "range": "15.3 kJ/mol, 26% of their mean size", "signs": "agree"}, "of_which_zero_point_kJ_mol": 15.0, "reaction_entropy_at_298_K_J_mol_K": -114.1, "ωB97M-V_reaction_free_energy_at_1_bar_kJ_mol": {"100 °C": 111.2, "200 °C": 122.8, "300 °C": 134.3, "400 °C": 145.7}, "paths": [{"whole_spin": "singlet", "tries": 240, "path": "None was found, which doesn't show that the reaction is slow."}], "doubts": ["Some of these results are doubtful; see the notes after them."], "notes_on_the_results": {"doubts": ["In ωB97X-D3(BJ) RuO3(OH)I has a singlet form at least 196 kJ/mol lower, in which a new I–O bond has formed, so it may not last.", "RuO3(OH)I also has an open-shell singlet, whose energy over the closed shell in kJ/mol is -89 in ωB97M-V, -49 in PW6B95-D3(BJ), -45 in PBE0-D3(BJ), -7 in r²SCAN-D4. Exact exchange favours such states, and the functionals don't all clearly prefer it, so every method's values are for the closed shell."]}, "run_times": ["search over shapes, conformers and spins, with the learned potential OrbMol-v2, 3 runs (2 to 7 atoms): 7 to 30 s each on 4 vCPUs (AMD EPYC, Intel Xeon).", "ωB97X-D3(BJ) relaxations and vibrations, and single points in four functionals, in PySCF, 5 runs (5 to 7 atoms): 175 to 8,322 s each on 8 vCPUs (AMD EPYC).", "ωB97X-D3(BJ) relaxations and vibrations, and single points in four functionals, in PySCF (2 atoms): 11 s on 4 vCPUs (AMD EPYC).", "search for a reaction's path, with the learned potential OrbMol-v2, 2 runs (7 atoms): 152 to 280 s each on 16 vCPUs (AMD EPYC).", "CCSD(T) in a triple-zeta basis, and MP2 in that and a quadruple-zeta one, in PySCF (5 atoms): 329 s on 8 vCPUs (AMD EPYC).", "CCSD(T) in a triple-zeta basis, and MP2 in that and a quadruple-zeta one, in PySCF (2 atoms): 5 s on 4 vCPUs (AMD EPYC).", "CCSD(T) in a triple-zeta basis, and MP2 in that and a quadruple-zeta one, in PySCF (7 atoms): 78 s on 16 vCPUs (AMD EPYC)."]}